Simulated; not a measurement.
{"material": "Cmcm DyCl₃(001) on P6₃/mmc SrIn₂P₂(0001)", "family": "junctions of semiconductors and insulators", "design": {"substrate": "SrIn2P2", "film": "DyCl3", "fit": 1}, "method": "One abrupt interface between two stoichiometric slabs in vacuum, at 0 K, with the film strained to the substrate. Indices are on the axes of each space group's standard setting. Each crystal was relaxed beforehand in r²SCAN+rVV10 in VASP. The learned potential PET-MAD ranked its faces and endings, and with D3 chose the arrangement, and but for magnetic metals and some other magnets set the film's thinning and inner displacements and each slab's far face, which DFT holds as they are. r²SCAN+rVV10 in our DFT code (PAW, 480 eV, dipole correction) relaxed up to 6 Å on each side of the interface, and the same atoms of each slab alone, for up to three pairs of endings. The values are those of the pair with the highest work of separation less the cost of its two cuts, which is the potential's less what the bare slabs gain in DFT. Band edges are those of the unstrained bulk crystals in HSE06, plus any spin–orbit shift from r²SCAN in VASP, lined up by the atoms' potentials in each slab's middle, and followed to the interface along any field there.", "check_against_measurements": {"summary": "The valence offsets were compared with published measurements on 103 pairs, whatever face was measured, and the conduction offsets on 40, many of them derived from measured gaps. They were 0.91 and 0.93 eV off (root mean square). Half of the valence offsets were within 0.38 eV, but 19 missed by over 1 eV, and the worst by 3.9 eV. Sorted afterwards, those with a face that is said to be made neutral by a partly filled plane, or with a warning of a field, did no better than predicting no change, and those with a gap of over 6 eV were about 1.2 eV off. The work and the dipole are unchecked. About a fifth of the library was added after this comparison: most of its magnets, ordered alloys and semimetals, every crystal of over 24 atoms, and those with Pr, Nd or a noble gas.", "properties": {"valence offset": {"bar": "missed, with a mean error in a change of 0.92 eV, against a bar of 0.35 and 1.76 for predicting no change", "least_change_taken_as_resolved": "0.95 eV"}, "conduction offset": {"bar": "missed, with a mean error in a change of 0.70 eV, against a bar of 0.35 and 1.42 for predicting no change", "least_change_taken_as_resolved": "0.95 eV"}}}, "known_limit": "Where our DFT code holds a lanthanide's 4f shell in the core, it uses pslibrary's PAW files with an added f projector. That projector was set by agreement with VASP, so a repeat in VASP isn't wholly independent.", "warnings": ["The 4f electrons of Dy are held in the core, as for a trivalent atom, by pslibrary's PAW files with an added f projector that was set by agreement with VASP.", "Nothing tests how far the two crystals would react in time, or whether this interface could be grown. Other faces, endings or oxygen contents can give very different values."], "caution": "Some of these results are doubtful; see the notes after them.", "substrate": {"formula": "SrIn2P2", "space_group": "P6_3/mmc", "lattice_lengths_A": [4.108, 4.108, 17.88], "face": "(0001)", "cells_in_the_ending": 1, "outer_planes_before_relaxing": "In, P at 1.1 Å", "on_the_relaxed_bare_face": "each element's outermost atom lies at a depth of 0.0 Å for In, 1.6 Å for P and 3.7 Å for Sr", "hse06_gap_eV": 1.0, "r2scan_rvv10_gap_without_spin_orbit_coupling_eV": 0.78, "spin_orbit_coupling_included": true, "bare_ionisation_energy_eV": 4.56, "bare_electron_affinity_eV": 3.56}, "film": {"formula": "DyCl3", "space_group": "Cmcm", "lattice_lengths_A": [3.777, 11.799, 8.463], "face": "(001)", "cells_in_the_ending": 1, "outer_planes_before_relaxing": "Cl, DyCl at 1.6 Å", "on_the_relaxed_bare_face": "each element's outermost atom lies at a depth of 0.0 Å for Cl and 1.7 Å for Dy", "note": "The lattice lengths are the unstrained crystal's, and the bare levels the strained film's.", "hse06_gap_eV": 4.78, "r2scan_rvv10_gap_without_spin_orbit_coupling_eV": 3.98, "spin_orbit_coupling_included": true, "bare_ionisation_energy_eV": 8.61, "bare_electron_affinity_eV": 3.82}, "fit": "4 cells of DyCl₃(001) on 6 of SrIn₂P₂(0001), with [3-10] along [11-20], in 87.7 Å² and 170 atoms; the film is strained by +0.9% and −2.5% in the plane and +1.0% along its normal", "values": {"valence_offset_eV": -3.57, "conduction_offset_eV": 0.21, "work_of_separation_J_per_m2": 0.49, "shortest_distance_across_A": 2.67, "interface_dipole_eV": 0.48, "alignment": "straddling (type I), with the lower conduction edge in SrIn₂P₂ and the higher valence edge in SrIn₂P₂"}, "standard_errors": {}, "definitions": {"valence_offset_eV": "The film's valence edge less the substrate's.", "conduction_offset_eV": "The film's conduction edge less the substrate's.", "work_of_separation_J_per_m2": "The energy to part the interface into two relaxed slabs, with the film still strained.", "shortest_distance_across_A": "The shortest distance between an atom of the substrate and one of the film.", "interface_dipole_eV": "How far joining raises the film's levels against the substrate's, from where a common vacuum level puts them."}, "search": ["the learned potential PET-MAD, with D3's dispersion, relaxed 32 placings, and has a work of separation of 0.48 J/m² for this one", "SrIn₂P₂ ends, before relaxing and in one cell of its face, in In, P at 1.1 Å", "DyCl₃ ends, before relaxing and in one cell of its face, in Cl, DyCl at 1.6 Å", "the potential has no spin, and was given Y in place of Dy"], "other_endings": [], "bonding": "shortest distance across 2.67 Å (Cl–In, the film's atom first); contacts within 1.17 times their covalent radii and 0.7 Å of both atoms' shortest: Cl–In 3.4 per nm² at 2.67–2.73 Å, Dy–In 3.4 per nm² at 3.22–3.73 Å", "structure": {"cell_A": [[-8.215, 0.0, 0.0], [2.054, -10.672, 0.0], [0.0, 0.0, 60.48]], "symbols": "In P Sr P In In P Sr P In In P Sr P In In P Sr P In In P Sr P In In P Sr P In In P Sr P In In P Sr P In In P Sr P In In P Sr P In In P Sr P In In P Sr P In In P Sr P In In P Sr P In In P Sr P In In P Sr P In In P Sr P In In P Sr P In Cl Dy Cl Cl Cl Dy Cl Cl Cl Dy Cl Cl Cl Dy Cl Cl Cl Dy Cl Cl Cl Dy Cl Cl Cl Dy Cl Cl Cl Dy Cl Cl Cl Dy Cl Cl Cl Dy Cl Cl Cl Dy Cl Cl Cl Dy Cl Cl Cl Dy Cl Cl Cl Dy Cl Cl Cl Dy Cl Cl Cl Dy Cl Cl Cl Dy Cl Cl Cl Dy Cl Cl Cl Dy Cl Cl Cl Dy Cl Cl", "substrate_atoms": 90, "positions_from_the_learned_potential_A": [[-2.05, -5.93, 6.89], [-4.11, -4.74, 8.1], [-4.11, -7.11, 10.03], [-2.05, -5.93, 12.01], [-4.11, -4.74, 13.14], [-4.11, -4.74, 15.92], [-2.05, -5.93, 17.06], [-4.11, -7.11, 19.0], [-4.11, -4.74, 20.95], [-2.05, -5.93, 22.08], [-2.05, -5.93, 24.86], [-4.11, -4.74, 26.0], [-4.07, -7.12, 27.97], [-2.13, -5.9, 29.89], [-4.15, -4.67, 31.46], [-4.11, -2.37, 6.89], [-6.16, -1.18, 8.1], [-6.16, -3.56, 10.03], [-4.11, -2.37, 12.01], [-6.16, -1.19, 13.14], [-6.16, -1.19, 15.92], [-4.11, -2.37, 17.06], [-6.16, -3.56, 19.0], [-6.16, -1.19, 20.95], [-4.11, -2.37, 22.08], [-4.11, -2.37, 24.86], [-6.16, -1.19, 26.0], [-6.12, -3.54, 27.92], [-4.2, -2.37, 29.94], [-6.26, -1.28, 31.5], [-6.16, -5.93, 6.89], [-0.0, -4.74, 8.1], [0.0, -7.11, 10.03], [-6.16, -5.93, 12.01], [-0.0, -4.74, 13.14], [-0.0, -4.74, 15.92], [-6.16, -5.93, 17.06], [-0.0, -7.11, 19.0], [-0.0, -4.74, 20.95], [-6.16, -5.93, 22.08], [-6.16, -5.93, 24.86], [-0.0, -4.74, 26.0], [-0.04, -7.13, 27.95], [-6.11, -5.91, 29.83], [-0.02, -4.76, 30.58], [-0.0, -2.37, 6.89], [-2.05, -1.18, 8.1], [-2.05, -3.56, 10.03], [-0.0, -2.37, 12.01], [-2.05, -1.19, 13.14], [-2.05, -1.19, 15.92], [-0.0, -2.37, 17.06], [-2.05, -3.56, 19.0], [-2.05, -1.19, 20.95], [-0.0, -2.37, 22.08], [-0.0, -2.37, 24.86], [-2.05, -1.19, 26.0], [-2.12, -3.56, 27.93], [0.04, -2.37, 29.77], [-2.08, -1.26, 30.67], [-0.0, -9.48, 6.89], [-2.05, -8.3, 8.1], [-2.05, -10.67, 10.03], [-0.0, -9.49, 12.01], [-2.05, -8.3, 13.14], [-2.05, -8.3, 15.92], [-0.0, -9.49, 17.06], [-4.11, 0.0, 19.0], [-2.05, -8.3, 20.95], [-0.0, -9.49, 22.08], [-0.0, -9.49, 24.86], [-2.05, -8.3, 26.0], [-2.08, -10.65, 28.02], [-0.04, -9.44, 30.16], [-2.16, -8.09, 31.47], [-4.11, -9.48, 6.89], [-6.16, -8.3, 8.1], [-6.16, -10.67, 10.03], [-4.11, -9.49, 12.01], [-6.16, -8.3, 13.14], [-6.16, -8.3, 15.92], [-4.11, -9.49, 17.06], [0.0, 0.0, 19.0], [-6.16, -8.3, 20.95], [-4.11, -9.49, 22.08], [-4.11, -9.49, 24.86], [-6.16, -8.3, 26.0], [-6.12, -10.66, 27.95], [-4.03, -9.53, 29.97], [-6.06, -8.29, 30.7], [-4.55, -7.48, 53.59], [-2.56, -8.14, 51.9], [-2.46, -5.48, 52.06], [-4.77, -7.69, 50.36], [-1.71, -7.32, 49.22], [-3.92, -6.87, 47.65], [-4.0, -9.5, 47.64], [-1.71, -7.31, 46.08], [-4.75, -7.66, 44.93], [-2.53, -8.1, 43.37], [-2.46, -5.47, 43.37], [-4.75, -7.66, 41.81], [-1.7, -7.31, 40.66], [-3.92, -6.87, 39.1], [-4.0, -9.5, 39.1], [-1.74, -7.35, 37.5], [-4.8, -7.69, 36.3], [-2.69, -8.31, 34.67], [-2.55, -5.69, 34.56], [-5.16, -7.75, 33.19], [-7.12, -4.81, 53.59], [-5.13, -5.47, 51.9], [-5.03, -2.81, 52.06], [0.88, -5.02, 50.36], [-4.27, -4.65, 49.22], [-6.49, -4.21, 47.65], [-6.56, -6.83, 47.64], [-4.27, -4.64, 46.08], [0.9, -4.99, 44.93], [-5.09, -5.43, 43.37], [-5.02, -2.8, 43.37], [0.9, -4.99, 41.81], [-4.27, -4.64, 40.66], [-6.49, -4.21, 39.1], [-6.56, -6.83, 39.1], [-4.29, -4.68, 37.48], [0.86, -4.99, 36.28], [-5.16, -5.49, 34.72], [-5.0, -2.87, 34.71], [0.71, -4.82, 33.15], [-1.98, -10.15, 53.59], [-2.05, -0.14, 51.9], [0.11, -8.15, 52.06], [-2.2, -10.36, 50.36], [0.86, -9.99, 49.22], [-1.36, -9.54, 47.65], [-3.48, -1.49, 47.64], [0.86, -9.98, 46.08], [-2.18, -10.33, 44.93], [-2.01, -0.09, 43.37], [0.11, -8.14, 43.37], [-2.18, -10.33, 41.81], [0.86, -9.98, 40.66], [-1.36, -9.54, 39.1], [-3.48, -1.49, 39.1], [0.87, -9.98, 37.53], [-2.27, -10.38, 36.45], [-2.09, -0.15, 35.04], [-0.03, -8.23, 34.62], [-2.03, -10.63, 33.34], [-1.47, -2.14, 53.59], [0.52, -2.8, 51.9], [-7.59, -0.15, 52.06], [-1.69, -2.35, 50.36], [-6.84, -1.98, 49.22], [-0.84, -1.54, 47.65], [-0.92, -4.16, 47.64], [-6.84, -1.97, 46.08], [-1.67, -2.33, 44.93], [-7.66, -2.76, 43.37], [-7.59, -0.14, 43.37], [-1.67, -2.33, 41.81], [-6.84, -1.97, 40.66], [-0.84, -1.54, 39.1], [-0.92, -4.16, 39.1], [-6.84, -1.97, 37.5], [-1.67, -2.44, 36.35], [-7.61, -2.69, 34.84], [-7.65, -0.06, 34.76], [-1.57, -2.12, 33.17]], "relaxed_positions_A": [[-2.05, -5.93, 6.89], [-4.11, -4.74, 8.1], [-4.11, -7.11, 10.03], [-2.05, -5.93, 12.01], [-4.11, -4.74, 13.14], [-4.11, -4.74, 15.92], [-2.05, -5.93, 17.06], [-4.11, -7.11, 19.0], [-4.11, -4.74, 20.95], [-2.05, -5.93, 22.08], [-2.05, -5.93, 24.86], [-4.11, -4.74, 26.0], [-4.07, -7.12, 27.97], [-2.14, -5.89, 29.93], [-4.17, -4.68, 31.46], [-4.11, -2.37, 6.89], [-6.16, -1.18, 8.1], [-6.16, -3.56, 10.03], [-4.11, -2.37, 12.01], [-6.16, -1.19, 13.14], [-6.16, -1.19, 15.92], [-4.11, -2.37, 17.06], [-6.16, -3.56, 19.0], [-6.16, -1.19, 20.95], [-4.11, -2.37, 22.08], [-4.11, -2.37, 24.86], [-6.16, -1.19, 26.0], [-6.12, -3.54, 27.92], [-4.21, -2.37, 29.97], [-6.29, -1.31, 31.51], [-6.16, -5.93, 6.89], [0.0, -4.74, 8.1], [0.0, -7.11, 10.03], [-6.16, -5.93, 12.01], [0.0, -4.74, 13.14], [0.0, -4.74, 15.92], [-6.16, -5.93, 17.06], [0.0, -7.11, 19.0], [0.0, -4.74, 20.95], [-6.16, -5.93, 22.08], [-6.16, -5.93, 24.86], [0.0, -4.74, 26.0], [-0.05, -7.13, 27.94], [-6.12, -5.91, 29.83], [-0.03, -4.77, 30.6], [-0.0, -2.37, 6.89], [-2.05, -1.18, 8.1], [-2.05, -3.56, 10.03], [0.0, -2.37, 12.01], [-2.05, -1.19, 13.14], [-2.05, -1.19, 15.92], [0.0, -2.37, 17.06], [-2.05, -3.56, 19.0], [-2.05, -1.19, 20.95], [0.0, -2.37, 22.08], [0.0, -2.37, 24.86], [-2.05, -1.19, 26.0], [-2.13, -3.57, 27.92], [0.02, -2.38, 29.77], [-2.09, -1.26, 30.67], [-0.0, -9.48, 6.89], [-2.05, -8.3, 8.1], [-2.05, -10.67, 10.03], [0.0, -9.49, 12.01], [-2.05, -8.3, 13.14], [-2.05, -8.3, 15.92], [0.0, -9.49, 17.06], [-4.11, 0.0, 19.0], [-2.05, -8.3, 20.95], [0.0, -9.49, 22.08], [0.0, -9.49, 24.86], [-2.05, -8.3, 26.0], [-2.1, -10.66, 28.01], [-0.05, -9.44, 30.14], [-2.16, -8.12, 31.42], [-4.11, -9.48, 6.89], [-6.16, -8.3, 8.1], [-6.16, -10.67, 10.03], [-4.11, -9.49, 12.01], [-6.16, -8.3, 13.14], [-6.16, -8.3, 15.92], [-4.11, -9.49, 17.06], [0.0, 0.0, 19.0], [-6.16, -8.3, 20.95], [-4.11, -9.49, 22.08], [-4.11, -9.49, 24.86], [-6.16, -8.3, 26.0], [-6.12, -10.67, 27.94], [-4.05, -9.55, 29.99], [-6.07, -8.3, 30.7], [-4.51, -7.44, 53.53], [-2.53, -8.1, 51.84], [-2.42, -5.45, 52.0], [-4.73, -7.65, 50.29], [-1.67, -7.28, 49.15], [-3.89, -6.84, 47.58], [-3.96, -9.46, 47.58], [-1.67, -7.27, 46.02], [-4.71, -7.63, 44.87], [-2.49, -8.06, 43.31], [-2.42, -5.44, 43.31], [-4.71, -7.63, 41.74], [-1.67, -7.27, 40.59], [-3.89, -6.84, 39.03], [-3.96, -9.46, 39.03], [-1.7, -7.31, 37.46], [-4.76, -7.64, 36.29], [-2.69, -8.29, 34.59], [-2.5, -5.67, 34.52], [-5.12, -7.72, 33.2], [-7.08, -4.78, 53.53], [-5.09, -5.44, 51.84], [-4.99, -2.78, 52.0], [0.91, -4.99, 50.29], [-4.24, -4.61, 49.15], [-6.45, -4.17, 47.58], [-6.53, -6.79, 47.58], [-4.24, -4.61, 46.02], [0.94, -4.96, 44.87], [-5.06, -5.39, 43.31], [-4.99, -2.77, 43.31], [0.94, -4.96, 41.74], [-4.23, -4.6, 40.59], [-6.45, -4.17, 39.03], [-6.53, -6.79, 39.03], [-4.24, -4.64, 37.45], [0.93, -4.93, 36.27], [-5.11, -5.46, 34.67], [-4.94, -2.84, 34.7], [0.74, -4.8, 33.16], [-1.95, -10.11, 53.53], [-2.01, -0.1, 51.84], [0.14, -8.11, 52.0], [-2.17, -10.32, 50.29], [0.9, -9.95, 49.15], [-1.32, -9.51, 47.58], [-3.45, -1.46, 47.58], [0.9, -9.94, 46.02], [-2.15, -10.29, 44.87], [-1.98, -0.06, 43.31], [0.15, -8.1, 43.31], [-2.14, -10.29, 41.74], [0.9, -9.94, 40.59], [-1.32, -9.51, 39.03], [-3.45, -1.46, 39.03], [0.9, -9.93, 37.48], [-2.23, -10.34, 36.42], [-2.07, -0.12, 35.01], [-0.02, -8.21, 34.57], [-2.01, -10.63, 33.32], [-1.43, -2.11, 53.53], [0.56, -2.77, 51.84], [-7.56, -0.11, 52.0], [-1.65, -2.32, 50.29], [-6.8, -1.95, 49.15], [-0.81, -1.5, 47.58], [-0.88, -4.13, 47.58], [-6.8, -1.94, 46.02], [-1.63, -2.29, 44.87], [-7.62, -2.73, 43.31], [-7.55, -0.1, 43.31], [-1.63, -2.29, 41.74], [-6.8, -1.94, 40.59], [-0.81, -1.5, 39.03], [-0.88, -4.13, 39.03], [-6.79, -1.92, 37.46], [-1.6, -2.39, 36.35], [-7.54, -2.63, 34.77], [-7.63, 0.0, 34.74], [-1.56, -2.11, 33.18]], "largest_force_eV_per_A": 0.062}, "notes_on_the_results": {"warnings": ["Alone, the slab of SrIn₂P₂ has states deep in its gap, as a face that isn't fully reconstructed does. Its bare levels, the dipole and the work may therefore be far from a real surface's, and so may the line-up where the crystals hardly bond.", "The joined cell has next to no gap in r²SCAN, so the offsets depend on how the states there are filled."]}, "run_times": ["structure search with the learned potential PET-MAD and D3 (170 atoms): 152 s on 16 vCPUs (Intel Xeon).", "r²SCAN+rVV10 potentials and edges of a bulk crystal in our DFT code, 2 runs (8 to 10 atoms): 7 s each on 16 vCPUs (AMD EPYC, Intel Xeon).", "HSE06 band edges of a bulk crystal in our DFT code (10 atoms): 7 s on 16 vCPUs (AMD EPYC).", "HSE06 band edges of a bulk crystal in our DFT code (8 atoms): 21 s on 16 vCPUs (AMD EPYC).", "r²SCAN+rVV10 relaxation of a slab in our DFT code, 3 runs (80 to 170 atoms): 45 to 436 s each on 16 vCPUs (AMD EPYC).", "r²SCAN+rVV10 single point of a slab in our DFT code, 3 runs (80 to 170 atoms): 40 to 250 s each on 16 vCPUs (AMD EPYC)."]}